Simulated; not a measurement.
{"series": "Selective deposition: Ta(NtBu)(NMe₂)₃ [(tert-butylimido)tris(dimethylamido)tantalum] on a layer of each inhibitor on bare Ru(0001)", "what_changes": "the inhibitor", "about": "These values are gathered from the members' own records, and the series may have further members that aren't given here. A pair of members is compared in the methods that have both. The methods disagree on it if two put it in opposite orders, each by more than any stated margin, and it's otherwise too close to tell if one is within that margin. Signs are counted likewise. A percentage is null where the mean size is within the margin. Agreement between methods doesn't show that they're right.", "quantities": [{"quantity": "the whole precursor's adsorption energy on the full layer, in eV", "methods_and_checks": ["Plane-wave PAW DFT on slabs in the DFT code. Learned potentials proposed the structures, r²SCAN+rVV10 converged them, and any other method is a single point on those. Energies have no zero-point terms. Each member has the fastest of its searched reactions, by transition-state theory at 250 °C and 10 Pa, so the sort can change along the series. A product can fall back until its by-product leaves, or until a further step uses it up, which is assumed to take a second. An H atom that splits off an arriving molecule on a metal is assumed not to return. The layer is one packing in a small periodic cell, on an ideal slab, and a missing molecule repeats in every cell. A real layer has a range of gaps, and boundaries and dirt, and can spread aside to make room. A co-reactant can also change it, as by hydrolysing a silane's remaining ligands. So these numbers don't say whether a real film grows. No barrier in a layer has been checked against a measurement. Forty cases on layers were searched again, from another seed and with twice the effort. In r²SCAN+rVV10, 76 bound states moved by 0.06 eV on average (5% of the binding), and three were lower by 0.2 to 0.9 eV. 126 reactions' tops moved by 0.15 eV (13% of their mean distance from the gas's level): 12 were lower by 0.2 to 1.3 eV, and 14 higher by 0.2 to 1.0. So the fastest rate at 250 °C moved over a hundredfold on 17 of 75 faces. Both searches share their potentials and their rules for sites, and can miss the same path. These are calculated steps on ideal slabs, and no forecast of whether or where a film grows, even where the methods agree. A rule that we built on such steps called 22 of 50 published cases of selective deposition rightly (44%), where always saying “no selectivity” gets 25."], "members": [{"member": "BuSH [butanethiol]", "r²SCAN+rVV10": -0.75, "rev-vdW-DF2": -0.65, "optB88-vdW": -0.98}, {"member": "SiMe₃(NMe₂) [(dimethylamino)trimethylsilane]", "r²SCAN+rVV10": -0.77, "rev-vdW-DF2": -0.66, "optB88-vdW": -0.96}, {"member": "aniline", "r²SCAN+rVV10": -1.15, "rev-vdW-DF2": -0.94, "optB88-vdW": -1.27}], "agreement": {"margin": 0.1, "all methods": {"on_each_member's_sign": {"agree": 3, "disagree": 0}, "on_each_pair's_order": {"agree": 2, "disagree": 0, "too_close_to_tell": 1}}, "rev-vdW-DF2 against r²SCAN+rVV10": {"on_each_member's_sign": {"agree": 3, "disagree": 0}, "on_each_pair's_order": {"agree": 2, "disagree": 0, "too_close_to_tell": 1}, "mean_difference": 0.14, "mean_absolute_difference_as_percent_of_the_mean_size": 15.7, "mean_absolute_difference_in_changes_between_members_as_percent_of_their_mean_size": 27.5}, "optB88-vdW against r²SCAN+rVV10": {"on_each_member's_sign": {"agree": 3, "disagree": 0}, "on_each_pair's_order": {"agree": 2, "disagree": 0, "too_close_to_tell": 1}, "mean_difference": -0.18, "mean_absolute_difference_as_percent_of_the_mean_size": 20.2, "mean_absolute_difference_in_changes_between_members_as_percent_of_their_mean_size": 27.5}}}, {"quantity": "the energy of the fastest reaction's top on the full layer, from the reactants, in eV", "methods_and_checks": ["Plane-wave PAW DFT on slabs in the DFT code. Learned potentials proposed the structures, r²SCAN+rVV10 converged them, and any other method is a single point on those. Energies have no zero-point terms. Each member has the fastest of its searched reactions, by transition-state theory at 250 °C and 10 Pa, so the sort can change along the series. A product can fall back until its by-product leaves, or until a further step uses it up, which is assumed to take a second. An H atom that splits off an arriving molecule on a metal is assumed not to return. The layer is one packing in a small periodic cell, on an ideal slab, and a missing molecule repeats in every cell. A real layer has a range of gaps, and boundaries and dirt, and can spread aside to make room. A co-reactant can also change it, as by hydrolysing a silane's remaining ligands. So these numbers don't say whether a real film grows. No barrier in a layer has been checked against a measurement. Forty cases on layers were searched again, from another seed and with twice the effort. In r²SCAN+rVV10, 76 bound states moved by 0.06 eV on average (5% of the binding), and three were lower by 0.2 to 0.9 eV. 126 reactions' tops moved by 0.15 eV (13% of their mean distance from the gas's level): 12 were lower by 0.2 to 1.3 eV, and 14 higher by 0.2 to 1.0. So the fastest rate at 250 °C moved over a hundredfold on 17 of 75 faces. Both searches share their potentials and their rules for sites, and can miss the same path. These are calculated steps on ideal slabs, and no forecast of whether or where a film grows, even where the methods agree. A rule that we built on such steps called 22 of 50 published cases of selective deposition rightly (44%), where always saying “no selectivity” gets 25."], "members": [{"member": "BuSH [butanethiol]", "note": "Ta(NtBu)(NMe₂)₃ → C₁₀H₂₆N₄Ta* + H*, by C–H scission. Its top is a constrained structure, and no saddle.", "r²SCAN+rVV10": 4.7, "rev-vdW-DF2": 5.05, "optB88-vdW": 4.41}, {"member": "SiMe₃(NMe₂) [(dimethylamino)trimethylsilane]", "note": "Ta(NtBu)(NMe₂)₃ → C₁₀H₂₆N₄Ta* + H*, by C–H scission. Somewhere on its path inhibitors have moved across the face, with no barrier calculated for that.", "r²SCAN+rVV10": 0.66, "rev-vdW-DF2": 0.92, "optB88-vdW": 0.52}, {"member": "aniline", "note": "Ta(NtBu)(NMe₂)₃ → C₁₀H₂₆N₄Ta* + H*, by C–H scission.", "r²SCAN+rVV10": -0.41, "rev-vdW-DF2": -0.17, "optB88-vdW": -0.38}], "agreement": {"margin": 0.1, "all methods": {"on_each_member's_sign": {"agree": 3, "disagree": 0}, "on_each_pair's_order": {"agree": 3, "disagree": 0}}, "rev-vdW-DF2 against r²SCAN+rVV10": {"on_each_member's_sign": {"agree": 3, "disagree": 0}, "on_each_pair's_order": {"agree": 3, "disagree": 0}, "mean_difference": 0.283, "mean_absolute_difference_as_percent_of_the_mean_size": 14.7, "mean_absolute_difference_in_changes_between_members_as_percent_of_their_mean_size": 2.2}, "optB88-vdW against r²SCAN+rVV10": {"on_each_member's_sign": {"agree": 3, "disagree": 0}, "on_each_pair's_order": {"agree": 3, "disagree": 0}, "mean_difference": -0.133, "mean_absolute_difference_as_percent_of_the_mean_size": 8.0, "mean_absolute_difference_in_changes_between_members_as_percent_of_their_mean_size": 6.3}}}, {"quantity": "the whole precursor's adsorption energy on the layer with one molecule missing, in eV", "methods_and_checks": ["Plane-wave PAW DFT on slabs in the DFT code. Learned potentials proposed the structures, r²SCAN+rVV10 converged them, and any other method is a single point on those. Energies have no zero-point terms. Each member has the fastest of its searched reactions, by transition-state theory at 250 °C and 10 Pa, so the sort can change along the series. A product can fall back until its by-product leaves, or until a further step uses it up, which is assumed to take a second. An H atom that splits off an arriving molecule on a metal is assumed not to return. The layer is one packing in a small periodic cell, on an ideal slab, and a missing molecule repeats in every cell. A real layer has a range of gaps, and boundaries and dirt, and can spread aside to make room. A co-reactant can also change it, as by hydrolysing a silane's remaining ligands. So these numbers don't say whether a real film grows. No barrier in a layer has been checked against a measurement. Forty cases on layers were searched again, from another seed and with twice the effort. In r²SCAN+rVV10, 76 bound states moved by 0.06 eV on average (5% of the binding), and three were lower by 0.2 to 0.9 eV. 126 reactions' tops moved by 0.15 eV (13% of their mean distance from the gas's level): 12 were lower by 0.2 to 1.3 eV, and 14 higher by 0.2 to 1.0. So the fastest rate at 250 °C moved over a hundredfold on 17 of 75 faces. Both searches share their potentials and their rules for sites, and can miss the same path. These are calculated steps on ideal slabs, and no forecast of whether or where a film grows, even where the methods agree. A rule that we built on such steps called 22 of 50 published cases of selective deposition rightly (44%), where always saying “no selectivity” gets 25."], "members": [{"member": "BuSH [butanethiol]", "r²SCAN+rVV10": -0.78, "rev-vdW-DF2": -0.67, "optB88-vdW": -1.03}, {"member": "SiMe₃(NMe₂) [(dimethylamino)trimethylsilane]", "r²SCAN+rVV10": -2.4, "rev-vdW-DF2": -1.75, "optB88-vdW": -1.94}, {"member": "aniline", "r²SCAN+rVV10": -3.08, "rev-vdW-DF2": -2.26, "optB88-vdW": -2.29}], "agreement": {"margin": 0.1, "all methods": {"on_each_member's_sign": {"agree": 3, "disagree": 0}, "on_each_pair's_order": {"agree": 3, "disagree": 0}}, "rev-vdW-DF2 against r²SCAN+rVV10": {"on_each_member's_sign": {"agree": 3, "disagree": 0}, "on_each_pair's_order": {"agree": 3, "disagree": 0}, "mean_difference": 0.527, "mean_absolute_difference_as_percent_of_the_mean_size": 25.2, "mean_absolute_difference_in_changes_between_members_as_percent_of_their_mean_size": 30.9}, "optB88-vdW against r²SCAN+rVV10": {"on_each_member's_sign": {"agree": 3, "disagree": 0}, "on_each_pair's_order": {"agree": 3, "disagree": 0}, "mean_difference": 0.333, "mean_absolute_difference_as_percent_of_the_mean_size": 24.0, "mean_absolute_difference_in_changes_between_members_as_percent_of_their_mean_size": 45.2}}}, {"quantity": "the energy of the fastest reaction's top on the layer with one molecule missing, from the reactants, in eV", "methods_and_checks": ["Plane-wave PAW DFT on slabs in the DFT code. Learned potentials proposed the structures, r²SCAN+rVV10 converged them, and any other method is a single point on those. Energies have no zero-point terms. Each member has the fastest of its searched reactions, by transition-state theory at 250 °C and 10 Pa, so the sort can change along the series. A product can fall back until its by-product leaves, or until a further step uses it up, which is assumed to take a second. An H atom that splits off an arriving molecule on a metal is assumed not to return. The layer is one packing in a small periodic cell, on an ideal slab, and a missing molecule repeats in every cell. A real layer has a range of gaps, and boundaries and dirt, and can spread aside to make room. A co-reactant can also change it, as by hydrolysing a silane's remaining ligands. So these numbers don't say whether a real film grows. No barrier in a layer has been checked against a measurement. Forty cases on layers were searched again, from another seed and with twice the effort. In r²SCAN+rVV10, 76 bound states moved by 0.06 eV on average (5% of the binding), and three were lower by 0.2 to 0.9 eV. 126 reactions' tops moved by 0.15 eV (13% of their mean distance from the gas's level): 12 were lower by 0.2 to 1.3 eV, and 14 higher by 0.2 to 1.0. So the fastest rate at 250 °C moved over a hundredfold on 17 of 75 faces. Both searches share their potentials and their rules for sites, and can miss the same path. These are calculated steps on ideal slabs, and no forecast of whether or where a film grows, even where the methods agree. A rule that we built on such steps called 22 of 50 published cases of selective deposition rightly (44%), where always saying “no selectivity” gets 25."], "members": [{"member": "BuSH [butanethiol]", "note": "Ta(NtBu)(NMe₂)₃ → C₁₀H₂₆N₄Ta* + H*, by C–H scission.", "r²SCAN+rVV10": 1.5, "rev-vdW-DF2": 1.93, "optB88-vdW": 1.47}, {"member": "SiMe₃(NMe₂) [(dimethylamino)trimethylsilane]", "note": "Ta(NtBu)(NMe₂)₃ → Ta(NtBu)(NMe₂)₂* + NMe₂*.", "r²SCAN+rVV10": -2.2, "rev-vdW-DF2": -1.55, "optB88-vdW": -1.75}, {"member": "aniline", "note": "Ta(NtBu)(NMe₂)₃ → Ta(NtBu)(NMe₂)₂* + NMe₂*.", "r²SCAN+rVV10": -1.86, "rev-vdW-DF2": -1.19, "optB88-vdW": -1.24}], "agreement": {"margin": 0.1, "all methods": {"on_each_member's_sign": {"agree": 3, "disagree": 0}, "on_each_pair's_order": {"agree": 3, "disagree": 0}}, "rev-vdW-DF2 against r²SCAN+rVV10": {"on_each_member's_sign": {"agree": 3, "disagree": 0}, "on_each_pair's_order": {"agree": 3, "disagree": 0}, "mean_difference": 0.583, "mean_absolute_difference_as_percent_of_the_mean_size": 31.5, "mean_absolute_difference_in_changes_between_members_as_percent_of_their_mean_size": 6.5}, "optB88-vdW against r²SCAN+rVV10": {"on_each_member's_sign": {"agree": 3, "disagree": 0}, "on_each_pair's_order": {"agree": 3, "disagree": 0}, "mean_difference": 0.347, "mean_absolute_difference_as_percent_of_the_mean_size": 19.8, "mean_absolute_difference_in_changes_between_members_as_percent_of_their_mean_size": 17.6}}}]}